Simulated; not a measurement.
{"material": "Fm-3m Pt(100) on I-4 InPS₄(100)", "family": "metals on semiconductors and insulators", "design": {"substrate": "InPS4", "film": "Pt", "fit": 1}, "method": "One abrupt interface between two stoichiometric slabs in vacuum, at 0 K, with the film strained to the substrate. Indices are on the axes of each space group's standard setting. Each crystal was relaxed beforehand in r²SCAN+rVV10 in VASP. The learned potential PET-MAD ranked its faces and endings, and with D3 chose the arrangement, and but for magnetic metals and some other magnets set the film's thinning and inner displacements and each slab's far face, which DFT holds as they are. r²SCAN+rVV10 in our DFT code (PAW, 480 eV, dipole correction) relaxed up to 6 Å on each side of the interface, and the same atoms of each slab alone, for up to three pairs of endings. The values are those of the pair with the highest work of separation less the cost of its two cuts, which is the potential's less what the bare slabs gain in DFT. Band edges are those of the unstrained bulk crystals in HSE06, plus any spin–orbit shift from r²SCAN in VASP, lined up by the atoms' potentials in each slab's middle, and followed to the interface along any field there.", "check_against_measurements": {"summary": "The barriers were compared with published measurements on 249 pairs, whatever face was measured and with a pair's two barriers related by its measured gap, and were 0.45 eV off for electrons and 0.53 for holes (root mean square), with the largest misses on wide gaps. Their differences between two substrates under one metal beat predicting none, though for electrons only narrowly without the gaps of over 5 eV, but those between two metals on one substrate didn't: they were 0.44 eV off against 0.38, though 70% of those measured at 0.2 eV or more had the right sign. The works were compared with those of 62 pairs, mostly from liquid drops on ceramics or glass and then raised by 28% (the median by which the solid metals' calculated surface energies exceed their liquids' measured surface tensions), and were 0.76 J/m² too high on average, most of all on nitrides, SiC and diamond, and their differences were worse than predicting none (1.04 against 0.54 J/m²). The dipole is unchecked. Where two metals' barriers were calculated to differ by 0.65 eV or more, the measured difference was typically a third of that, so a ranking of metals is the calculation's, and may not hold in real contacts. The 25 electron barriers that were calculated at 0.6 eV or less, with 1.5 eV or more for holes, were 0.5 eV too low on average. About a fifth of the library was added after this comparison: most of its magnets, ordered alloys and semimetals, every crystal of over 24 atoms, and those with Pr, Nd or a noble gas. Eleven electron barriers with those metals, seven of them Cr's, were then 0.77 eV off, or 0.43 without Cr on BN, which was 2.2 eV too low. Three more were stopped unfinished.", "properties": {"electron barrier": {"bar": "missed, with an error in a change of substrate of 0.63 eV, against a bar of 0.40 and 1.31 for predicting no change", "least_change_taken_as_resolved": "0.65 eV"}, "hole barrier": {"bar": "missed, with an error in a change of substrate of 0.80 eV, against a bar of 0.40 and 1.71 for predicting no change", "least_change_taken_as_resolved": "0.8 eV"}}, "failed": {"a barrier's change between two metals on one substrate": "an error of 0.44 eV, against a bar of 0.40 and 0.38 for predicting no change", "work of separation": "an error in a change of 1.04 J/m², against a bar of 0.45 and 0.54 for predicting no change"}}, "known_limit": "Against measurements of liquid metals on crystals with a gap, this method's works of separation did worse than predicting no change. They are those of ideal, clean faces, and can be many times the measured ones, above all on diamond, SiC and nitrides. Our DFT code often warns that a k-mesh, which is shifted off Γ, lacks the crystal's symmetry. For 107 bulk crystals with that warning, the HSE06 gaps were within 0.1 eV of VASP's. Its effect on the slabs is untested.", "warnings": ["Nothing tests how far the two crystals would react in time, or whether this interface could be grown. Other faces, endings or oxygen contents can give very different values."], "caution": "Some of these results are doubtful; see the notes after them.", "substrate": {"formula": "InPS4", "space_group": "I-4", "lattice_lengths_A": [5.637, 5.637, 9.058], "face": "(100)", "cells_in_the_ending": 1, "outer_planes_before_relaxing": "S₂, InP at 1.3 Å, S₂ at 2.6 Å, S₂ at 2.9 Å (the cut goes through a plane of S₃, and leaves it partly filled, with S₂)", "on_the_relaxed_bare_face": "each element's outermost atom lies at a depth of 0.0 Å for S, 1.2 Å for P and 2.0 Å for In", "hse06_gap_eV": 3.47, "r2scan_rvv10_gap_without_spin_orbit_coupling_eV": 2.81, "spin_orbit_coupling_included": true, "bare_ionisation_energy_eV": 7.36, "bare_electron_affinity_eV": 3.9}, "film": {"formula": "Pt", "space_group": "Fm-3m", "lattice_lengths_A": [3.935, 3.935, 3.935], "face": "(100)", "cells_in_the_ending": 1, "outer_planes_before_relaxing": "Pt, Pt at 2.0 Å", "note": "The lattice lengths are the unstrained crystal's, and the bare levels the strained film's.", "bare_work_function_eV": 5.82}, "fit": "20 cells of Pt(100) on 3 of InPS₄(100), with [01-2] along [001], in 153.2 Å² and 246 atoms; the film is strained by +2.9% and −3.9% in the plane and +0.9% along its normal", "values": {"electron_barrier_eV": 2.0, "hole_barrier_eV": 1.47, "work_of_separation_J_per_m2": 2.04, "shortest_distance_across_A": 2.23, "interface_dipole_eV": -0.07}, "standard_errors": {}, "definitions": {"electron_barrier_eV": "The substrate's conduction edge less the Fermi level.", "hole_barrier_eV": "The Fermi level less the substrate's valence edge.", "work_of_separation_J_per_m2": "The energy to part the interface into two relaxed slabs, with the film still strained.", "shortest_distance_across_A": "The shortest distance between an atom of the substrate and one of the film.", "interface_dipole_eV": "How far joining raises the film's levels against the substrate's, from where a common vacuum level puts them."}, "search": ["the learned potential PET-MAD, with D3's dispersion, relaxed 32 placings, and has a work of separation of 1.90 J/m² for this one", "InPS₄ ends, before relaxing and in one cell of its face, in S₂, InP at 1.3 Å, S₂ at 2.6 Å, S₂ at 2.9 Å (the cut goes through a plane of S₃, and leaves it partly filled, with S₂)"], "other_endings": [], "bonding": "shortest distance across 2.23 Å (Pt–S, the film's atom first); contacts within 1.17 times their covalent radii and 0.7 Å of both atoms' shortest: Pt–S 10.4 per nm² at 2.23–2.41 Å, Pt–P 0.7 per nm² at 2.24 Å, Pt–In 5.2 per nm² at 2.62–2.97 Å", "structure": {"cell_A": [[0.0, 9.058, 0.0], [-16.912, 0.0, 0.0], [0.0, 0.0, 44.8]], "symbols": "S S In P S S S S In P S S S S In P S S S S In P S S S S In P S S S S In P S S S S In P S S S S In P S S S S In P S S S S In P S S S S In P S S S S In P S S S S In P S S S S In P S S S S In P S S S S In P S S S S In P S S S S In P S S S S In P S S S S In P S S S S In P S S Pt Pt Pt Pt Pt Pt Pt Pt Pt Pt Pt Pt Pt Pt Pt Pt Pt Pt Pt Pt Pt Pt Pt Pt Pt Pt Pt Pt Pt Pt Pt Pt Pt Pt Pt Pt Pt Pt Pt Pt Pt Pt Pt Pt Pt Pt Pt Pt Pt Pt Pt Pt Pt Pt Pt Pt Pt Pt Pt Pt Pt Pt Pt Pt Pt Pt Pt Pt Pt Pt Pt Pt Pt Pt Pt Pt Pt Pt Pt Pt Pt Pt Pt Pt Pt Pt Pt Pt Pt Pt Pt Pt Pt Pt Pt Pt Pt Pt Pt Pt Pt Pt Pt Pt Pt Pt Pt Pt Pt Pt Pt Pt Pt Pt Pt Pt Pt Pt Pt Pt", "substrate_atoms": 126, "positions_from_the_learned_potential_A": [[-7.48, 7.94, 7.07], [-9.93, 5.67, 7.23], [-11.73, 8.21, 9.07], [-8.69, 6.72, 8.23], [-7.2, 5.72, 9.38], [-9.46, 7.91, 9.78], [-10.21, 3.35, 9.89], [-7.04, 1.2, 10.15], [-8.46, 4.53, 11.23], [-11.29, 2.24, 11.23], [-9.94, 1.14, 12.3], [-6.73, 3.34, 12.58], [-7.37, 7.87, 12.7], [-9.8, 5.71, 12.96], [-11.27, 0.0, 14.05], [-8.46, 6.79, 14.05], [-7.11, 5.71, 15.14], [-9.55, 7.87, 15.4], [-10.18, 3.34, 15.52], [-6.99, 1.18, 15.78], [-8.46, 4.53, 16.87], [-11.27, 2.26, 16.87], [-9.93, 1.18, 17.96], [-6.73, 3.34, 18.22], [-7.37, 7.87, 18.34], [-9.8, 5.71, 18.6], [-11.27, 0.0, 19.69], [-8.46, 6.79, 19.69], [-7.11, 5.71, 20.78], [-9.53, 7.92, 21.01], [-10.14, 3.15, 21.23], [-6.9, 1.38, 21.34], [-8.54, 4.56, 22.44], [-11.2, 2.11, 22.64], [-10.1, 1.04, 23.94], [-6.79, 3.47, 23.84], [-6.91, 8.41, 23.89], [-9.56, 6.23, 23.88], [-12.08, 0.64, 25.7], [-7.86, 6.92, 24.9], [-8.19, 4.55, 26.59], [-9.16, 7.95, 26.36], [-1.84, 7.94, 7.07], [-4.3, 5.67, 7.23], [-6.09, 8.21, 9.07], [-3.05, 6.72, 8.23], [-1.56, 5.72, 9.38], [-3.82, 7.91, 9.78], [-4.57, 3.35, 9.89], [-1.4, 1.2, 10.15], [-2.82, 4.53, 11.23], [-5.65, 2.24, 11.23], [-4.31, 1.14, 12.3], [-1.09, 3.34, 12.58], [-1.73, 7.87, 12.7], [-4.17, 5.71, 12.96], [-5.64, 0.0, 14.05], [-2.82, 6.79, 14.05], [-1.47, 5.71, 15.14], [-3.91, 7.87, 15.4], [-4.55, 3.34, 15.52], [-1.35, 1.18, 15.78], [-2.82, 4.53, 16.87], [-5.64, 2.26, 16.87], [-4.29, 1.18, 17.96], [-1.09, 3.34, 18.22], [-1.73, 7.87, 18.34], [-4.17, 5.71, 18.6], [-5.64, 0.0, 19.69], [-2.82, 6.79, 19.69], [-1.47, 5.71, 20.78], [-3.94, 7.84, 21.05], [-4.53, 3.58, 21.21], [-1.42, 1.03, 21.46], [-2.83, 4.68, 22.64], [-5.57, 2.41, 22.51], [-4.41, 1.43, 23.82], [-1.13, 3.25, 23.83], [-1.74, 7.58, 24.29], [-4.01, 5.28, 24.82], [-6.52, 1.25, 25.58], [-2.51, 6.34, 25.74], [-0.87, 5.05, 26.26], [-3.97, 0.06, 26.59], [-13.12, 7.94, 7.07], [-15.57, 5.67, 7.23], [-0.46, 8.21, 9.07], [-14.33, 6.72, 8.23], [-12.84, 5.72, 9.38], [-15.1, 7.91, 9.78], [-15.84, 3.35, 9.89], [-12.68, 1.2, 10.15], [-14.09, 4.53, 11.23], [-0.01, 2.24, 11.23], [-15.58, 1.14, 12.3], [-12.37, 3.34, 12.58], [-13.0, 7.87, 12.7], [-15.44, 5.71, 12.96], [0.0, 0.0, 14.05], [-14.09, 6.79, 14.05], [-12.74, 5.71, 15.14], [-15.18, 7.87, 15.4], [-15.82, 3.34, 15.52], [-12.62, 1.18, 15.78], [-14.09, 4.53, 16.87], [0.0, 2.26, 16.87], [-15.56, 1.18, 17.96], [-12.37, 3.34, 18.22], [-13.0, 7.87, 18.34], [-15.44, 5.71, 18.6], [0.0, 0.0, 19.69], [-14.09, 6.79, 19.69], [-12.74, 5.71, 20.78], [-15.19, 7.87, 21.04], [-15.85, 3.08, 21.14], [-12.59, 1.11, 21.49], [-14.01, 4.23, 22.29], [-0.06, 2.09, 22.54], [-15.8, 1.0, 23.8], [-12.36, 3.27, 23.87], [-13.0, 8.05, 23.93], [-15.09, 5.37, 24.19], [-0.64, 0.47, 25.56], [-13.73, 6.59, 25.07], [-12.01, 5.8, 26.08], [-15.15, 7.25, 26.5], [-8.16, 4.63, 37.73], [-7.31, 2.81, 35.8], [-8.16, 4.63, 33.83], [-7.3, 2.81, 31.84], [-8.16, 4.63, 29.9], [-7.26, 2.81, 27.73], [-10.69, 5.53, 37.73], [-9.85, 3.72, 35.8], [-10.7, 5.53, 33.83], [-9.85, 3.71, 31.87], [-10.73, 5.53, 29.91], [-9.89, 3.63, 27.88], [-9.85, 8.25, 37.73], [-9.0, 6.44, 35.8], [-9.85, 8.25, 33.83], [-9.01, 6.46, 31.85], [-9.85, 8.21, 29.8], [-9.06, 6.31, 27.96], [-9.0, 1.91, 37.73], [-8.16, 0.1, 35.8], [-9.01, 1.91, 33.83], [-8.16, 0.1, 31.83], [-9.0, 1.89, 29.88], [-8.08, 0.25, 27.76], [-13.23, 6.44, 37.73], [-12.39, 4.63, 35.8], [-13.23, 6.44, 33.83], [-12.4, 4.63, 31.85], [-13.21, 6.5, 29.85], [-12.45, 4.5, 27.84], [-12.38, 0.1, 37.73], [-11.54, 7.34, 35.8], [-12.39, 0.1, 33.83], [-11.54, 7.35, 31.85], [-12.35, 0.12, 29.87], [-11.54, 7.43, 27.69], [-11.54, 2.82, 37.73], [-10.7, 1.0, 35.8], [-11.54, 2.81, 33.83], [-10.69, 1.0, 31.86], [-11.55, 2.84, 29.85], [-10.67, 1.06, 27.93], [-16.61, 4.63, 37.73], [-15.77, 2.81, 35.8], [-16.62, 4.63, 33.83], [-15.77, 2.83, 31.88], [-16.65, 4.59, 29.92], [-15.76, 2.81, 27.96], [-15.77, 7.34, 37.73], [-14.92, 5.53, 35.8], [-15.77, 7.34, 33.83], [-14.92, 5.56, 31.86], [-15.76, 7.39, 29.94], [-14.94, 5.45, 27.99], [-14.92, 1.0, 37.73], [-14.08, 8.25, 35.8], [-14.93, 1.0, 33.83], [-14.06, 8.29, 31.85], [-14.89, 1.07, 29.93], [-13.97, 8.48, 27.95], [-14.08, 3.72, 37.73], [-13.23, 1.91, 35.8], [-14.08, 3.72, 33.83], [-13.22, 1.94, 31.87], [-14.08, 3.76, 29.86], [-13.24, 1.97, 27.73], [-2.24, 5.53, 37.73], [-1.39, 3.72, 35.8], [-2.24, 5.53, 33.83], [-1.42, 3.69, 31.85], [-2.28, 5.5, 29.83], [-1.46, 3.57, 27.86], [-1.39, 8.25, 37.73], [-0.55, 6.44, 35.8], [-1.4, 8.25, 33.83], [-0.57, 6.41, 31.85], [-1.4, 8.23, 29.88], [-0.51, 6.54, 27.99], [-0.55, 1.91, 37.73], [-16.61, 0.1, 35.8], [-0.55, 1.91, 33.83], [-16.62, 0.11, 31.88], [-0.59, 1.89, 29.85], [-16.55, 0.18, 27.96], [-4.77, 6.44, 37.73], [-3.93, 4.63, 35.8], [-4.78, 6.44, 33.83], [-3.94, 4.62, 31.84], [-4.8, 6.39, 29.83], [-3.98, 4.52, 27.83], [-3.93, 0.1, 37.73], [-3.08, 7.34, 35.8], [-3.93, 0.1, 33.83], [-3.1, 7.32, 31.84], [-3.92, 0.04, 29.86], [-3.07, 7.23, 27.72], [-3.08, 2.82, 37.73], [-2.24, 1.0, 35.8], [-3.09, 2.81, 33.83], [-2.26, 0.99, 31.83], [-3.11, 2.77, 29.83], [-2.19, 0.98, 27.71], [-7.31, 7.34, 37.73], [-6.47, 5.53, 35.8], [-7.32, 7.34, 33.83], [-6.48, 5.53, 31.86], [-7.29, 7.38, 29.85], [-6.44, 5.53, 27.84], [-6.46, 1.0, 37.73], [-5.62, 8.25, 35.8], [-6.47, 1.0, 33.83], [-5.62, 8.24, 31.85], [-6.47, 1.01, 29.81], [-5.65, 8.16, 27.86], [-5.62, 3.72, 37.73], [-4.78, 1.91, 35.8], [-5.62, 3.72, 33.83], [-4.79, 1.9, 31.85], [-5.62, 3.67, 29.83], [-4.76, 1.91, 27.76]], "relaxed_positions_A": [[-7.48, 7.94, 7.07], [-9.93, 5.67, 7.23], [-11.73, 8.21, 9.07], [-8.69, 6.72, 8.23], [-7.2, 5.72, 9.38], [-9.46, 7.91, 9.78], [-10.21, 3.35, 9.89], [-7.04, 1.2, 10.15], [-8.46, 4.53, 11.23], [-11.29, 2.24, 11.23], [-9.94, 1.14, 12.3], [-6.73, 3.34, 12.58], [-7.37, 7.87, 12.7], [-9.8, 5.71, 12.96], [-11.27, 0.0, 14.05], [-8.46, 6.79, 14.05], [-7.11, 5.71, 15.14], [-9.55, 7.87, 15.4], [-10.18, 3.34, 15.52], [-6.99, 1.18, 15.78], [-8.46, 4.53, 16.87], [-11.27, 2.26, 16.87], [-9.93, 1.18, 17.96], [-6.73, 3.34, 18.22], [-7.37, 7.87, 18.34], [-9.8, 5.71, 18.6], [-11.27, 0.0, 19.69], [-8.46, 6.79, 19.69], [-7.11, 5.71, 20.78], [-9.53, 7.92, 21.02], [-10.13, 3.13, 21.22], [-6.92, 1.39, 21.32], [-8.55, 4.55, 22.45], [-11.19, 2.1, 22.63], [-10.09, 1.0, 23.92], [-6.77, 3.47, 23.83], [-6.83, 8.44, 23.91], [-9.51, 6.26, 23.88], [-12.05, 0.53, 25.72], [-7.72, 6.87, 24.87], [-8.21, 4.52, 26.61], [-9.06, 7.9, 26.26], [-1.84, 7.94, 7.07], [-4.3, 5.67, 7.23], [-6.09, 8.21, 9.07], [-3.05, 6.72, 8.23], [-1.56, 5.72, 9.38], [-3.82, 7.91, 9.78], [-4.57, 3.35, 9.89], [-1.4, 1.2, 10.15], [-2.82, 4.53, 11.23], [-5.65, 2.24, 11.23], [-4.31, 1.14, 12.3], [-1.09, 3.34, 12.58], [-1.73, 7.87, 12.7], [-4.17, 5.71, 12.96], [-5.64, 0.0, 14.05], [-2.82, 6.79, 14.05], [-1.47, 5.71, 15.14], [-3.91, 7.87, 15.4], [-4.55, 3.34, 15.52], [-1.35, 1.18, 15.78], [-2.82, 4.53, 16.87], [-5.64, 2.26, 16.87], [-4.29, 1.18, 17.96], [-1.09, 3.34, 18.22], [-1.73, 7.87, 18.34], [-4.17, 5.71, 18.6], [-5.64, 0.0, 19.69], [-2.82, 6.79, 19.69], [-1.47, 5.71, 20.78], [-3.94, 7.84, 21.06], [-4.54, 3.57, 21.17], [-1.42, 1.04, 21.46], [-2.84, 4.64, 22.62], [-5.55, 2.4, 22.49], [-4.37, 1.44, 23.77], [-1.12, 3.24, 23.84], [-1.7, 7.65, 24.31], [-4.0, 5.31, 24.78], [-6.54, 1.27, 25.58], [-2.5, 6.37, 25.71], [-0.86, 5.09, 26.27], [-3.98, 0.07, 26.59], [-13.12, 7.94, 7.07], [-15.57, 5.67, 7.23], [-0.46, 8.21, 9.07], [-14.33, 6.72, 8.23], [-12.84, 5.72, 9.38], [-15.1, 7.91, 9.78], [-15.84, 3.35, 9.89], [-12.68, 1.2, 10.15], [-14.09, 4.53, 11.23], [-0.01, 2.24, 11.23], [-15.58, 1.14, 12.3], [-12.37, 3.34, 12.58], [-13.0, 7.87, 12.7], [-15.44, 5.71, 12.96], [0.0, 0.0, 14.05], [-14.09, 6.79, 14.05], [-12.74, 5.71, 15.14], [-15.18, 7.87, 15.4], [-15.82, 3.34, 15.52], [-12.62, 1.18, 15.78], [-14.09, 4.53, 16.87], [0.0, 2.26, 16.87], [-15.56, 1.18, 17.96], [-12.37, 3.34, 18.22], [-13.0, 7.87, 18.34], [-15.44, 5.71, 18.6], [0.0, 0.0, 19.69], [-14.09, 6.79, 19.69], [-12.74, 5.71, 20.78], [-15.19, 7.86, 21.05], [-15.86, 3.09, 21.11], [-12.6, 1.13, 21.47], [-13.99, 4.2, 22.27], [-0.04, 2.09, 22.53], [-15.76, 1.0, 23.78], [-12.35, 3.26, 23.87], [-12.99, 8.01, 23.89], [-15.06, 5.3, 24.2], [-0.63, 0.59, 25.59], [-13.69, 6.54, 25.05], [-11.95, 5.8, 26.14], [-15.12, 7.2, 26.45], [-8.19, 4.64, 37.71], [-7.34, 2.82, 35.78], [-8.19, 4.64, 33.81], [-7.34, 2.81, 31.84], [-8.19, 4.65, 29.93], [-7.29, 2.79, 27.78], [-10.72, 5.54, 37.71], [-9.88, 3.73, 35.78], [-10.73, 5.54, 33.81], [-9.87, 3.73, 31.87], [-10.77, 5.54, 29.89], [-9.9, 3.64, 27.91], [-9.88, 8.26, 37.71], [-9.04, 6.45, 35.78], [-9.88, 8.26, 33.81], [-9.03, 6.46, 31.85], [-9.87, 8.22, 29.81], [-9.08, 6.33, 27.92], [-9.03, 1.92, 37.71], [-8.19, 0.11, 35.78], [-9.04, 1.92, 33.81], [-8.19, 0.1, 31.82], [-9.02, 1.9, 29.91], [-8.09, 0.22, 27.73], [-13.26, 6.45, 37.71], [-12.42, 4.64, 35.78], [-13.27, 6.45, 33.81], [-12.43, 4.63, 31.85], [-13.25, 6.47, 29.86], [-12.48, 4.46, 27.83], [-12.42, 0.11, 37.71], [-11.57, 7.35, 35.78], [-12.42, 0.11, 33.81], [-11.57, 7.35, 31.85], [-12.4, 0.13, 29.87], [-11.59, 7.46, 27.74], [-11.57, 2.83, 37.71], [-10.73, 1.01, 35.78], [-11.57, 2.82, 33.81], [-10.73, 1.0, 31.85], [-11.57, 2.85, 29.87], [-10.69, 1.08, 27.95], [-16.64, 4.64, 37.71], [-15.8, 2.82, 35.78], [-16.65, 4.64, 33.81], [-15.8, 2.84, 31.87], [-16.68, 4.59, 29.91], [-15.78, 2.79, 27.96], [-15.8, 7.36, 37.71], [-14.95, 5.54, 35.78], [-15.8, 7.35, 33.81], [-14.95, 5.56, 31.85], [-15.77, 7.4, 29.94], [-14.98, 5.44, 27.95], [-14.95, 1.01, 37.71], [-14.11, 8.26, 35.78], [-14.96, 1.01, 33.81], [-14.09, 8.29, 31.85], [-14.93, 1.08, 29.94], [-14.03, 8.48, 27.93], [-14.11, 3.73, 37.71], [-13.26, 1.92, 35.78], [-14.11, 3.73, 33.81], [-13.24, 1.94, 31.86], [-14.1, 3.75, 29.87], [-13.27, 1.95, 27.7], [-2.27, 5.54, 37.71], [-1.43, 3.73, 35.78], [-2.27, 5.54, 33.81], [-1.45, 3.71, 31.86], [-2.3, 5.5, 29.86], [-1.46, 3.57, 27.81], [-1.42, 8.26, 37.71], [-0.58, 6.45, 35.78], [-1.43, 8.26, 33.81], [-0.59, 6.42, 31.85], [-1.44, 8.23, 29.92], [-0.55, 6.57, 28.0], [-0.58, 1.92, 37.71], [-16.65, 0.11, 35.78], [-0.58, 1.92, 33.81], [-16.66, 0.12, 31.88], [-0.61, 1.91, 29.88], [-16.6, 0.17, 28.0], [-4.8, 6.45, 37.71], [-3.96, 4.64, 35.78], [-4.81, 6.45, 33.81], [-3.98, 4.62, 31.84], [-4.82, 6.39, 29.85], [-4.0, 4.52, 27.88], [-3.96, 0.11, 37.71], [-3.12, 7.35, 35.78], [-3.96, 0.11, 33.81], [-3.13, 7.33, 31.86], [-3.96, 0.06, 29.89], [-3.11, 7.19, 27.7], [-3.11, 2.83, 37.71], [-2.27, 1.01, 35.78], [-3.12, 2.82, 33.81], [-2.28, 1.0, 31.84], [-3.13, 2.78, 29.86], [-2.23, 0.99, 27.78], [-7.34, 7.36, 37.71], [-6.5, 5.54, 35.78], [-7.35, 7.35, 33.81], [-6.5, 5.55, 31.86], [-7.32, 7.4, 29.85], [-6.47, 5.51, 27.88], [-6.5, 1.01, 37.71], [-5.65, 8.26, 35.78], [-6.5, 1.01, 33.81], [-5.66, 8.25, 31.85], [-6.5, 1.02, 29.8], [-5.64, 8.16, 27.87], [-5.65, 3.73, 37.71], [-4.81, 1.92, 35.78], [-5.66, 3.73, 33.81], [-4.82, 1.89, 31.86], [-5.65, 3.65, 29.87], [-4.78, 1.93, 27.75]], "largest_force_eV_per_A": 0.041}, "notes_on_the_results": {"warnings": ["InPS₄'s bare levels, and so the dipole, are those of its partly filled plane, and may be far from a real surface's. So may the line-up, where the crystals hardly bond.", "The joined cell has rearranged, moving an atom of S in InPS₄ by 1.6 Å, and another search could end elsewhere.", "The crystals have begun to react or mix, and the values include that. These atoms have lost at least half of their shortest bonds to their own crystal, and are bonded to the other: 2 S of InPS₄ (from P to Pt)."]}, "run_times": ["structure search with the learned potential PET-MAD and D3 (246 atoms): 880 s on 16 vCPUs (AMD EPYC).", "r²SCAN+rVV10 potentials and edges of a bulk crystal in our DFT code (6 atoms): 9 s on 16 vCPUs (AMD EPYC).", "HSE06 band edges of a bulk crystal in our DFT code (6 atoms): 31 s on 16 vCPUs (Intel Xeon).", "r²SCAN+rVV10 relaxation of a slab in our DFT code, 3 runs (120 to 246 atoms): 206 to 1,705 s each on 16 vCPUs (Intel Xeon).", "r²SCAN+rVV10 single point of a slab in our DFT code (246 atoms): 602 s on 60 vCPUs (Intel Xeon).", "r²SCAN+rVV10 single point of a slab in our DFT code, 2 runs (120 to 126 atoms): 130 to 209 s each on 16 vCPUs (Intel Xeon)."]}